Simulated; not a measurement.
{"formula": "Sr8GaRh3O16", "space_group": "I-42m", "property": "altermagnetism and spin splitting", "method": {"name": "r²SCAN", "program": "dft", "known_error": "Its classing of a given order agreed with a second analysis for all 137 antiferromagnets in our tests, so it is as sure as the calculated order and structure."}, "notes": ["These values belong to the calculated collinear order, which may well not be the real one, and another order would have others.", "The remaining notes are on the crystal's structure and ground state.", "Without a U, r²SCAN can turn an insulating oxide or halide with moments into a metal.", "r²SCAN can give a metal moments that are too large, or that the real one lacks, and can choose the wrong order."], "caution": "The crystal's structure or ground state is in some doubt; see the notes after the results.", "values": {"is_altermagnet": false, "largest_spin_moment_within_a_sphere_μB": 0.83}, "structure": {"cell": {"a": 5.486, "c": 25.354}, "sites": [["Sr", "4e", 0, 0, 0.1744], ["Sr", "4e", 0, 0, 0.3242], ["Sr", "8h", 0, 0.5, 0.0709], ["Ga", "2a", 0, 0, 0], ["Rh", "2b", 0, 0, 0.5], ["Rh", "4d", 0, 0.5, 0.25], ["O", "4e", 0, 0, 0.0778], ["O", "4e", 0, 0, 0.421], ["O", "8h", 0, 0.5, 0.1691], ["O", "8i", 0.2052, 0.2052, 0.2498], ["O", "8i", 0.2485, 0.2485, 0.5]], "relaxed_in": "r²SCAN", "starting_structure": "a guess, made by putting other elements into another crystal's structure, and relaxing or resizing it with learned potentials"}, "ground_state": {"method": "r²SCAN", "program": "dft", "energy_above_hull_meV_per_atom": 0, "magnetic_order": "antiferromagnetic", "kind_of_order_is_decided_in_this_method": false}, "notes_on_the_results": {"notes": ["In the calculated order, spins are parallel out to 5.49 Å, and opposed in half of the Rh1–Rh2 pairs at 6.91 Å and in none of the Rh1–Rh1 pairs at 7.76 Å. An element's sites are numbered as they come in the structure. The real crystal's pattern can be another.", "It isn't an altermagnet, since a translation takes one spin's atoms to the other's, which makes the two spins' bands the same at every k-point. None of the orders that were searched is one.", "The remaining notes are on the crystal's structure and ground state.", "The magnetic order is undecided, since the lowest states are too close to rank with confidence.", "In its magnetic order, a distortion strains the crystal by up to 0.3% and shifts atoms by up to 0.01 Å, which is averaged out in the structure that is given.", "The ground state leaves out spin–orbit coupling, which is strong on Rh, and can change or remove the moments, and with them the order and any gap."]}}